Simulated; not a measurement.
{"material": "amorphous Y₄₃Si₃₇Mg₂₀ oxide", "family": "silicate, aluminate and oxynitride glasses", "design": {"Al": 0, "Mg": 20, "Sr": 0, "La": 0, "Y": 43, "Sc": 0, "Ta": 0, "Ti": 0, "nitrogen": 0}, "nominal_atomic_percent": {"Y": 16.63, "Si": 14.31, "Mg": 7.74, "O": 61.31}, "method": "One small cell of this glass, which a learned potential quenched from the melt. r²SCAN in the DFT code relaxed the atoms without spin, in a cell whose volume the potential had set, and HSE06 was run on the result. A gap lies between a cell's highest filled and lowest empty levels at Γ, so tail and defect states count. The formation energy is from the elements' crystals and O₂ and N₂ molecules, with no correction. The quench is many orders of magnitude faster than any real melt's, and the glass has no hydrogen or pores, so a deposited film may be denser or lighter. This composition may crystallise or unmix when it is really melted.", "check_against_measurements": "None of these values has been checked against measurements.", "atoms_in_the_cell": {"Mg": 6, "O": 48, "Si": 12, "Y": 12}, "shows_crystalline_order": false, "formation_energy_ev_per_atom": -3.283, "r2scan_gap_ev": 4.866, "hse06_gap_ev": 5.918, "relaxation": {"converged": true, "steps": 7, "energy_change_ev": -0.115, "largest_force_left_ev_per_angstrom": 0.039}, "structure_from_the_learned_potential": {"cubic_cell_side_angstrom": 10.041, "positions_angstrom": {"Mg": [[9.387, 5.461, 4.192], [1.549, 5.095, 9.95], [9.013, 4.19, 1.492], [7.852, 0.693, 7.638], [4.105, 10.03, 1.891], [2.602, 5.137, 2.629]], "O": [[1.272, 8.614, 5.16], [8.136, 6.292, 7.813], [9.093, 2.205, 7.873], [4.589, 10.018, 3.774], [8.627, 0.702, 1.796], [0.263, 3.979, 3.145], [5.955, 1.39, 7.676], [0.112, 2.471, 0.205], [5.569, 0.056, 0.608], [4.01, 2.996, 6.779], [7.744, 9.262, 3.779], [3.884, 8.633, 8.541], [0.09, 8.72, 2.729], [4.492, 2.208, 2.26], [0.882, 2.884, 5.635], [1.084, 3.877, 8.252], [7.345, 3.078, 3.039], [3.121, 0.441, 6.091], [7.974, 9.193, 8.773], [7.31, 3.689, 0.23], [7.979, 8.216, 1.402], [5.377, 6.635, 8.193], [6.568, 8.365, 5.986], [3.673, 6.471, 3.774], [8.766, 10.023, 6.045], [6.135, 2.609, 5.363], [6.147, 7.075, 2.972], [3.06, 5.861, 8.839], [8.379, 5.796, 2.53], [0.866, 5.917, 5.406], [1.455, 1.199, 8.167], [4.687, 5.123, 1.834], [0.623, 7.668, 7.479], [6.661, 6.484, 0.441], [5.691, 4.895, 4.345], [4.551, 2.812, 9.732], [9.646, 5.447, 10.015], [2.605, 8.859, 2.361], [6.302, 4.128, 7.59], [1.479, 1.51, 3.532], [2.862, 1.138, 0.585], [1.517, 6.47, 1.679], [2.481, 3.782, 1.135], [7.995, 4.562, 5.272], [0.856, 8.775, 0.379], [3.468, 6.822, 6.436], [8.931, 7.466, 5.283], [2.703, 3.803, 4.179]], "Si": [[1.225, 3.052, 4.05], [6.913, 3.744, 4.409], [7.323, 6.778, 1.869], [5.036, 5.89, 3.19], [0.487, 2.395, 8.659], [0.472, 7.418, 5.913], [1.344, 8.054, 1.771], [7.946, 8.83, 5.32], [3.785, 7.082, 8.004], [8.621, 9.287, 2.454], [3.555, 2.592, 0.969], [5.627, 2.807, 6.953]], "Y": [[6.646, 6.214, 6.371], [3.447, 8.49, 4.734], [6.666, 1.897, 1.283], [2.31, 4.621, 6.502], [5.341, 4.89, 9.72], [3.998, 1.834, 4.528], [9.387, 7.568, 9.177], [0.904, 0.65, 6.016], [6.145, 8.465, 9.417], [3.678, 0.84, 8.298], [8.49, 4.323, 8.511], [0.848, 0.829, 1.45]]}}, "structure_relaxed_by_dft": {"cubic_cell_side_angstrom": 10.041, "positions_angstrom": {"Mg": [[9.387, 5.423, 4.21], [1.554, 5.089, 9.963], [9.005, 4.198, 1.501], [7.823, 0.689, 7.63], [4.094, 0.002, 1.912], [2.638, 5.149, 2.635]], "O": [[1.251, 8.622, 5.113], [8.19, 6.262, 7.787], [9.139, 2.135, 7.877], [4.582, 10.013, 3.789], [8.614, 0.71, 1.75], [0.227, 3.923, 3.164], [5.923, 1.394, 7.65], [0.152, 2.448, 0.21], [5.532, 0.08, 0.601], [4.001, 3.023, 6.8], [7.692, 9.301, 3.738], [3.895, 8.61, 8.554], [0.069, 8.766, 2.711], [4.472, 2.214, 2.284], [0.89, 2.849, 5.65], [1.062, 3.863, 8.263], [7.332, 3.113, 3.035], [3.118, 0.41, 6.11], [7.906, 9.177, 8.749], [7.364, 3.653, 0.226], [7.984, 8.224, 1.371], [5.38, 6.623, 8.217], [6.506, 8.343, 5.91], [3.709, 6.507, 3.727], [8.709, 10.017, 6.023], [6.114, 2.64, 5.358], [6.147, 7.093, 2.883], [3.031, 5.866, 8.837], [8.406, 5.806, 2.545], [0.825, 5.936, 5.447], [1.512, 1.187, 8.185], [4.714, 5.107, 1.816], [0.57, 7.797, 7.428], [6.756, 6.435, 0.402], [5.731, 4.952, 4.335], [4.577, 2.81, 9.773], [9.66, 5.446, 9.997], [2.577, 8.89, 2.375], [6.324, 4.112, 7.61], [1.547, 1.527, 3.541], [2.863, 1.152, 0.599], [1.516, 6.47, 1.719], [2.481, 3.789, 1.149], [8.009, 4.545, 5.299], [0.865, 8.751, 0.373], [3.45, 6.816, 6.451], [8.88, 7.473, 5.257], [2.675, 3.847, 4.203]], "Si": [[1.23, 3.046, 4.072], [6.914, 3.764, 4.412], [7.366, 6.775, 1.851], [5.066, 5.906, 3.158], [0.514, 2.358, 8.673], [0.424, 7.457, 5.878], [1.334, 8.056, 1.776], [7.891, 8.839, 5.277], [3.795, 7.062, 8.01], [8.598, 9.303, 2.43], [3.554, 2.602, 0.984], [5.612, 2.823, 6.953]], "Y": [[6.684, 6.214, 6.386], [3.436, 8.49, 4.742], [6.627, 1.905, 1.306], [2.304, 4.626, 6.515], [5.406, 4.864, 9.716], [3.987, 1.812, 4.553], [9.38, 7.585, 9.145], [0.889, 0.616, 6.079], [6.136, 8.437, 9.505], [3.708, 0.796, 8.341], [8.565, 4.305, 8.49], [0.866, 0.812, 1.477]]}}, "run_times": ["a learned potential's quench at 7 K/ps in LAMMPS, 4 melts to a run, 4 runs (398 atoms): 2,809 to 4,718 s each on 4 vCPUs (AMD EPYC, Intel Xeon).", "a learned potential's quench of 6 small cells in LAMMPS (83 atoms): 257 s on 4 vCPUs (AMD EPYC).", "r²SCAN relaxation, 6 runs (78 to 83 atoms): 19 to 71 s each on 16 vCPUs (AMD EPYC).", "r²SCAN single point, 6 runs (78 to 83 atoms): 5 to 14 s each on 16 vCPUs (AMD EPYC, Intel Xeon).", "HSE06 single point, 6 runs (78 to 83 atoms): 12 to 22 s each on 16 vCPUs (AMD EPYC, Intel Xeon)."]}